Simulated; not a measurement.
{"formula": "KSc3Te5", "space_group": "C2/m", "property": "orbital make-up of the electronic states", "method": {"name": "r²SCAN+rVV10, with Löwdin's projections of the states", "program": "our DFT code", "known_error": "In our tests on 61 crystals, our DFT code and VASP agreed within 0.05 eV on a centre and 1 point on a share nine times in ten, but another choice of orbitals often changes a share by 10 to 60% of itself, and typically moves a centre by 0.1 eV, or by 0.3 for an early metal's d and 0.7 for a metal's p."}, "notes": ["Our DFT code projects the states on free atoms' orbitals, made orthogonal by Löwdin's method, and our own script averages over energy, so counts and shares are approximate.", "A shell's centre is the mean energy of the middle 80% of its filled states, over all its element's atoms, and its marks are the means around their 10% and 90% points. Its count includes its share of the bonds, so a formally empty shell has one too.", "Energies are from the valence-band top, and states are counted down to −17 eV. A shell may have gaps between its marks, so its centre is a mean and needn't be a level. Weight in a distant band can pull a mark far out, and the centre too.", "The shares of the highest filled and the lowest empty state are means over any states that are degenerate with them. Those within 0.3 eV can differ, since a flatter band nearby can outweigh that state.", "The rest of the states lies in shells that aren't named, such as most elements' outer s, or in no orbital, as between the atoms. Most metals' empty p shells aren't projected on, so their neighbours' counts and shares take in part of that weight.", "The d shell of Sc is wide enough to take in part of the neighbours' states, so its weight in the filled states can be too high.", "These states are calculated without spin–orbit coupling, which would split Te 5p.", "The remaining notes are on the crystal's structure and ground state.", "Without spin–orbit coupling, a narrow gap in r²SCAN+rVV10 of a compound of Sb, Te, Hg or Tl can be too wide as well as too narrow.", "With spin–orbit coupling a gap in r²SCAN+rVV10 is usually too narrow, so it needn't be nearer the real one than the gap without."], "values": {"filled_shells": {"K 3p": {"electrons_per_atom": 6.0, "centre_eV": -14.61, "lower_mark_eV": -14.7, "upper_mark_eV": -14.6}, "Sc 3d": {"electrons_per_atom": 1.7, "centre_eV": null, "lower_mark_eV": null, "upper_mark_eV": -1.1}, "Te 5s": {"electrons_per_atom": 1.8, "centre_eV": -10.76, "lower_mark_eV": -11.4, "upper_mark_eV": -9.7}, "Te 5p": {"electrons_per_atom": 4.7, "centre_eV": -2.34, "lower_mark_eV": -3.9, "upper_mark_eV": -1.0}}, "shares_within_0.3_eV_of_the_valence_band_top_percent": {"Te 5p": 89, "Sc 3d": 9, "the rest": 2}, "shares_within_0.3_eV_of_the_conduction_band_bottom_percent": {"Sc 3d": 84, "Te 5p": 8, "the rest": 8}, "shares_of_the_highest_filled_state_percent": {"Te 5p": 97, "Sc 3d": 1, "the rest": 2}, "shares_of_the_lowest_empty_state_percent": {"Sc 3d": 81, "Te 5p": 6, "Te 5s": 1, "the rest": 12}}, "structure": {"cell": {"a": 22.631, "b": 4.172, "c": 14.543, "beta": 123.52}, "sites": [["K", "4i", 0.2475, 0, 0.3266], ["Sc", "2a", 0, 0, 0], ["Sc", "2c", 0, 0, 0.5], ["Sc", "4i", 0.3308, 0, 0.1075], ["Sc", "4i", 0.474, 0, 0.7193], ["Te", "4i", 0.0729, 0, 0.8862], ["Te", "4i", 0.1087, 0, 0.4395], ["Te", "4i", 0.2495, 0, 0.8744], ["Te", "4i", 0.4092, 0, 0.8422], ["Te", "4i", 0.4221, 0, 0.3446]], "relaxed_in": "r²SCAN+rVV10", "starting_structure": "a guess, made by putting other elements into another crystal's structure, and relaxing or resizing it with learned potentials"}, "ground_state": {"method": "r²SCAN+rVV10", "program": "our DFT code", "energy_above_hull_meV_per_atom": 4, "magnetic_order": "none"}, "notes_on_the_results": {"notes": ["Part of Sc 3d lies far down, among the s bands, which pull its lower mark down to −6.9 eV, and can pull its centre too, which comes out at −2.32 eV, so neither is given as a value.", "The highest energy at which K 3p holds most of the states is −14.53 eV, and the next band begins 2.50 eV above that."]}, "run_times": {"this_property": ["Our DFT code, r²SCAN+rVV10 single point with density of states (18 atoms, 7×7×7 k-mesh, 14×14×14 k-mesh for the density of states): 8.9 min on 16 vCPUs (Intel Xeon)."]}}